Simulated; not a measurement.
{"formula": "YSb3O9", "space_group": "P2_1/m", "property": "band gap", "method": {"name": "HSE06, without phonons or spin–orbit coupling, but for the values that name the coupling", "program": "dft", "known_error": "In our tests on 31 oxides and halides of Zn, Cd, Ga, In, Ge, Sn or Sb, HSE06's gap was nearly always narrower than the measured one, by 0.55 eV on average."}, "notes": ["HSE06's band edges were sought on its k-mesh, at points where the ground state's bands lie at or near their edges, and where its own levels pointed to a narrower gap. So a place that symmetry doesn't fix is usually taken from those bands, and is only rough.", "The change that spin–orbit coupling makes to the gap is from HSE06 made self-consistent with it.", "Coordinates of k are in the reciprocal axes of the conventional cell."], "caution": "The crystal's structure or ground state is in some doubt; see the notes after the results.", "structure": {"cell": {"a": 5.32, "b": 7.409, "c": 8.081, "beta": 93.74}, "sites": [["Y", "2e", 0.0338, 0.25, 0.4347], ["Sb", "2a", 0, 0, 0], ["Sb", "4f", 0.4701, 0.0052, 0.6981], ["O", "2e", 0.1157, 0.25, 0.9844], ["O", "2e", 0.3375, 0.25, 0.6557], ["O", "2e", 0.4099, 0.25, 0.3097], ["O", "4f", 0.1444, 0.5615, 0.7797], ["O", "4f", 0.2632, 0.5408, 0.4719], ["O", "4f", 0.3227, 0.5661, 0.1135]], "relaxed_in": "r²SCAN", "starting_structure": "a guess, made by putting other elements into another crystal's structure, and relaxing or resizing it with learned potentials"}, "values": {"band_gap_eV": 3.38, "gap_type": "indirect, but nearly direct", "valence_top_at": "near k = (0.22, 0.27, −0.36)", "conduction_bottom_at": "Γ", "least_direct_gap_eV": 3.4, "least_direct_gap_at": "Γ", "band_gap_with_spin_orbit_eV": 3.38, "least_direct_gap_with_spin_orbit_eV": 3.41}, "ground_state": {"method": "r²SCAN", "program": "dft", "energy_above_hull_meV_per_atom": 0, "band_gap_eV": 2.34, "band_gap_with_spin_orbit_eV": 2.34, "magnetic_order": "none"}, "notes_on_the_results": {"notes": ["The remaining notes are on the crystal's structure and ground state.", "Learned potentials relaxed some other structures of this formula and put them higher, and DFT didn't calculate them, so one may still be lower."]}, "run_times": {"this_property": ["HSE06 single point with band energies, 2 runs (26 atoms): 32 s (18 k-points, bands at 1 k-point) and 66 s (36 k-points, bands at 7 k-points) on 16 vCPUs (AMD EPYC).", "HSE06+SOC single point with band energies (26 atoms, 18 k-points, bands at 1 k-point): 2.2 min on 32 vCPUs (AMD EPYC).", "Together these used 98 vCPU-minutes."]}}